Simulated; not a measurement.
{"formula": "Be2V2O7", "space_group": "C2/c", "property": "effective masses", "method": {"name": "r²SCAN without spin–orbit coupling or phonons, as the bare bands' conductivity masses, averaged over each edge's carriers at 300 K", "program": "The DFT code and BoltzTraP2 26.3.1"}, "notes": ["A carrier's mass is the harmonic mean over directions.", "The distance to the next band is the least at one k-point, among the states within 0.1 eV of the edge.", "Coordinates of k are in the reciprocal axes of the conventional cell.", "The remaining notes are on the crystal's structure and ground state.", "In our tests on thirteen oxides of pentavalent V, the gap in r²SCAN was from 13% narrower than the measured one to 30% wider, and more often wider."], "caution": "Some of these results are doubtful; see the notes after them.", "values": {"electron_mass_mₑ": 9.2, "electron_masses_by_direction_mₑ": {"at 23° from the normal to the bc plane": 5.8, "at 7° from [10−1]": 8.9, "along b": 23}, "electron_density_of_states_mass_mₑ": 11, "effective_density_of_conduction_states_at_300_K_per_cm3": 8.8e+20, "conduction_bottom_at": "Γ", "distance_to_the_next_conduction_band_eV": 0.0, "hole_mass_mₑ": 3.2, "hole_masses_by_direction_mₑ": {"at 7° from c": 2.2, "at 7° from the normal to the bc plane": 4.1, "along b": 4.2}, "hole_density_of_states_mass_mₑ": 5.4, "effective_density_of_valence_states_at_300_K_per_cm3": 3.2e+20, "valence_top_at": "near k = (0.24, 0, −0.43)", "distance_to_the_next_valence_band_eV": 0.0}, "structure": {"cell": {"a": 7.275, "b": 7.766, "c": 9.525, "beta": 109.8}, "sites": [["Be", "8f", 0.143, 0.1431, 0.4413], ["V", "8f", 0.2268, 0.2101, 0.7893], ["O", "4e", 0, 0.681, 0.25], ["O", "8f", 0.0869, 0.1739, 0.1004], ["O", "8f", 0.2082, 0.0238, 0.8701], ["O", "8f", 0.2377, 0.3163, 0.3819]], "relaxed_in": "r²SCAN", "starting_structure": "a guess, made by putting other elements into another crystal's structure, and relaxing or resizing it with learned potentials"}, "ground_state": {"method": "r²SCAN", "program": "dft", "energy_above_hull_meV_per_atom": 39, "magnetic_order": "none"}, "notes_on_the_results": {"notes": ["The remaining notes are on the crystal's structure and ground state.", "Learned potentials relaxed some other structures of this formula and put them higher, and DFT didn't calculate them, so one may still be lower."], "on_the_method": {"known_error": "We have no test on bands as narrow as its electrons' and holes', whose masses depend strongly on the functional, and whose real carriers often hop as small polarons."}}, "run_times": {"this_property": ["r²SCAN single point with band energies, 5 runs (22 atoms, 45 k-points): from 18 s (bands at 223 k-points) to 30 s (bands at 320 k-points) on 16 vCPUs (Intel Xeon), summing to 1.9 min.", "r²SCAN single point with band energies (22 atoms, 45 k-points, bands at 1 k-point): 13 s on 4 vCPUs (Intel Xeon).", "BoltzTraP2, band interpolation and Boltzmann transport (22 atoms, 10 bands, 551 irreducible k-points): 8 s on 4 vCPUs (AMD EPYC).", "Together these used 33 vCPU-minutes."]}}